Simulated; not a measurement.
{"formula": "Pd8AuSi2", "space_group": "Immm", "property": "Bader charges", "method": {"name": "r²SCAN, with Bader's analysis of the density", "program": "our DFT code", "known_error": "In our tests on over 100 crystals, our DFT code's and VASP's mean charges of an element differed by 0.01 e in the median, and by about 0.3 e at most, in perchlorates, where our DFT code's match a calculation with all the electrons."}, "notes": ["Sites are numbered by element in the order of the structure's list, and are given only where an element's atoms differ by 0.05 e or more.", "A Bader charge is not an oxidation state: in a salt it's usually smaller, and in an alloy it also counts how the atoms share the space.", "Our own script averages the atoms' charges, and gives any maximum of the density on a bond between two like atoms of a non-metal or metalloid to those atoms.", "Electrons between the atoms, as in an electride, count as an atom's unless the density has a maximum there.", "The values leave out spin–orbit coupling."], "structure": {"cell": {"a": 3.885, "b": 6.957, "c": 12.113}, "sites": [["Pd", "4g", 0, 0.3087, 0], ["Pd", "4i", 0, 0, 0.1542], ["Pd", "8l", 0, 0.2143, 0.3368], ["Au", "2b", 0, 0.5, 0.5], ["Si", "4j", 0.5, 0, 0.3121]], "relaxed_in": "r²SCAN", "starting_structure": "a guess, made by putting other elements into a known structure and scaling its cell"}, "values": {"mean_charges_e": {"Pd": -0.17, "Au": -0.21, "Si": 0.8}, "charges_of_unlike_sites_e": {"Pd1": -0.11, "Pd2": -0.09, "Pd3": -0.25}, "mean_basin_volumes_Å3": {"Pd": 15.6, "Au": 17.1, "Si": 11.0}}, "ground_state": {"method": "r²SCAN", "program": "our DFT code", "energy_above_hull_meV_per_atom": 70, "magnetic_order": "none"}, "repeats": [{"of": "Bader's analysis", "report": ["The program critic2 divided VASP's r²SCAN density of our DFT code's structure among the atoms by Bader's method.", "Bader charges, in e, as each element's mean: Pd −0.19, Au −0.20 and Si +0.85.", "Where an element's atoms differ, their charges by site are: Pd1 −0.11, Pd2 −0.09 and Pd3 −0.28."]}], "run_times": {"this_property": ["Our DFT code, r²SCAN single point with Bader charges (11 atoms, 540 k-points): 42 s on 4 vCPUs (Intel Xeon)."]}}